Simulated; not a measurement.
{"series": "Adsorption of HNEtMe on α-Al₂O₃(0001)", "what_changes": "how the surface is ended", "about": "These values are gathered from the members' own records, and the series may have further members that aren't given here. A pair of members is compared in the methods that have both. The methods disagree on it if two put it in opposite orders, each by more than any stated margin, and it's otherwise too close to tell if one is within that margin. Signs are counted likewise. A percentage is null where the mean size is within the margin. Agreement between methods doesn't show that they're right.", "quantities": [{"quantity": "adsorption energy, in eV", "methods_and_checks": ["Plane-wave PAW DFT, with one adsorbate in a periodic slab's cell. A learned potential proposed the poses, r²SCAN+rVV10 relaxed the best, and the other functionals took its lowest structure, which they relaxed again on metals and left as it was elsewhere, so another form may be lower in them. Each value is for the lowest structure found in which the adsorbate stays whole, counted from the clean slab and the free adsorbate, and is negative for binding. A member that reacted in every start, or in effect in its lowest structure, is missing. Reactions weren't searched for and no barrier was calculated, so a member with no remark on a lower product may be only metastable too. Members can also differ in their cell, as each one's coverage shows, and unlike surfaces in their slab's thickness and in how fully they're ended."], "members": [{"member": "bare α-Al₂O₃(0001)", "note": "0.7 per nm²; N bonded to the surface's Al at 1.97 Å", "r²SCAN+rVV10": -2.27, "rev-vdW-DF2": -2.08, "RPBE-D3": -2.09, "HSE06-D3": -2.35, "ωB97M-V": -2.29}, {"member": "fluorinated α-Al₂O₃(0001), with 15.3 bridging F per nm²", "note": "0.7 per nm²; no bond to the surface; its class is unchecked against measurements", "r²SCAN+rVV10": -0.39, "rev-vdW-DF2": -0.33, "RPBE-D3": -0.35, "HSE06-D3": -0.42, "ωB97M-V": -0.42}, {"member": "hydroxylated α-Al₂O₃(0001), with 15.3 bridging OH per nm²", "note": "0.7 per nm²; hydrogen-bonded; its class is unchecked against measurements", "r²SCAN+rVV10": -0.7, "rev-vdW-DF2": -0.64, "RPBE-D3": -0.71, "HSE06-D3": -0.72, "ωB97M-V": -0.71}], "agreement": {"margin": 0.05, "all methods": {"on_each_member's_sign": {"agree": 3, "disagree": 0}, "on_each_pair's_order": {"agree": 3, "disagree": 0}}, "rev-vdW-DF2 against r²SCAN+rVV10": {"on_each_member's_sign": {"agree": 3, "disagree": 0}, "on_each_pair's_order": {"agree": 3, "disagree": 0}, "mean_difference": 0.103, "mean_absolute_difference_as_percent_of_the_mean_size": 9.2, "mean_absolute_difference_in_changes_between_members_as_percent_of_their_mean_size": 6.9}, "RPBE-D3 against r²SCAN+rVV10": {"on_each_member's_sign": {"agree": 3, "disagree": 0}, "on_each_pair's_order": {"agree": 3, "disagree": 0}, "mean_difference": 0.07, "mean_absolute_difference_as_percent_of_the_mean_size": 6.8, "mean_absolute_difference_in_changes_between_members_as_percent_of_their_mean_size": 10.1}, "HSE06-D3 against r²SCAN+rVV10": {"on_each_member's_sign": {"agree": 3, "disagree": 0}, "on_each_pair's_order": {"agree": 3, "disagree": 0}, "mean_difference": -0.0433, "mean_absolute_difference_as_percent_of_the_mean_size": 3.9, "mean_absolute_difference_in_changes_between_members_as_percent_of_their_mean_size": 3.2}, "ωB97M-V against r²SCAN+rVV10": {"on_each_member's_sign": {"agree": 3, "disagree": 0}, "on_each_pair's_order": {"agree": 3, "disagree": 0}, "mean_difference": -0.02, "mean_absolute_difference_as_percent_of_the_mean_size": 1.8, "mean_absolute_difference_in_changes_between_members_as_percent_of_their_mean_size": 1.1}}}]}